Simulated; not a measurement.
{"property": "nucleation of a metal on a surface: a small cluster, flat against heaped", "metal": "Sb", "atoms": 6, "substrate": "bare TiC(100)", "series": ["Sb clusters on bare TiC(100), by the number of atoms", "Clusters of 6 atoms on bare TiC(100), by the metal", "Clusters of 6 Sb atoms, by the substrate"], "slab": "The slab was cut from the bulk crystal, with 4 atomic layers. The lowest 2 are held at the bulk's places. Its cell has 104 atoms. ", "method": "Plane-wave PAW DFT, with a dipole correction, a 3×3 k-mesh and 0.15 eV of Gaussian smearing, from which the energies are extrapolated to none. r²SCAN+rVV10 (cutoff 450 eV) chose the structures. RPBE (420 eV) and PBEsol (420 eV) relaxed those again wherever they give a value, with no wider search. All are on r²SCAN+rVV10's lattice. In the DFT code each final energy had a search for lower electronic states with collinear spins, which doesn't try every magnetic order. There is no spin–orbit, zero-point or thermal term, and no vibrations were calculated. The free atom is in each method's lowest state, which needn't be the real atom's.", "search": "The learned potentials PET-MAD-S v1.6.0 and PET-OMat-S v1.0.0 (with D3) and a third one relaxed 570 random, grown and altered starts, and any that split or came within 4.3 Å of its periodic image was dropped. r²SCAN+rVV10 at 450 eV on a 2×2 k-mesh shifted off Γ began to relax 23 of their low structures, and went on with 7, of which 4 had the full settings. A potential also chose some of the relaxations' steps, but every structure here ends on DFT's own forces (at most 0.06 eV/Å, or 0.08 in the other relaxed methods).", "definitions": "A cluster is heaped if an atom sits on top of others, or stands over 1.2 Å above one and clearly further from the slab, so an upright one counts. Any other is called flat, and can be tilted, puckered or even three-dimensional. Either may be a saddle. One under which a bond of the slab has parted counts apart, as reacted. Reactions, alloying and defects weren't searched for. But for their difference, the energies are of the lower of flat and heaped, and a positive binding is a gain.", "known_errors": "This method missed our own marks against measurements. In r²SCAN+rVV10, dimers' binding on metals had a median error of 47% (0.09 eV; always guessing the measured median gives 34%), too strong in 6 of 14, with the right sign in 10 of 11 changes over 0.1 eV. Lone atoms' binding, nearly all on metals, had a median error of 26% (0.53 eV; always guessing the measured median gives 15%), too strong in 21 of 26, with the right sign in 48 of 62 changes over 0.1 eV. Whether the flat cluster of six is the lower gave the observed wetting in 50 of 59 pairs, and wrongly said 'wets' in 9 and 'does not wet' in 0, while guessing that metals alone are wetted gets 50. No nitride, silica or passivated face was among these. A search of twice the effort from another seed, on 25 random pairs of this sort, ended over 0.1 eV lower for 8 of 129 structures and as much higher for 1 (by at most 1.2 eV, or 11% of that one's binding against free atoms). It found 6 forms that the first hadn't, and missed 3. With a denser mesh (and a metal one layer thicker) or a wider sheet, the binding per atom of 12 clusters of four against free atoms moved by at most 0.09 eV (2%). Heaped less flat moved by at most 0.11 eV (10% of its mean size), but for one case whose new search missed the lowest heap, by 2.0 eV.", "doubts": ["Some of these results are doubtful; see the notes after them."], "energies_eV": {"heaped less flat, for the whole cluster (positive if flat is lower)": {"r²SCAN+rVV10": 1.04, "RPBE": 0.8, "PBEsol": 1.12}, "binding per atom, against lone adatoms": {"r²SCAN+rVV10": 0.52, "RPBE": 0.48, "PBEsol": 0.52}, "binding of the last atom, against a lone adatom": {"r²SCAN+rVV10": 0.43, "RPBE": 0.4, "PBEsol": 0.49}, "binding per atom, against free atoms": {"r²SCAN+rVV10": 3.23, "RPBE": 2.5, "PBEsol": 3.56}, "binding against two clusters, of 4 and 2 atoms": {"r²SCAN+rVV10": -0.33, "RPBE": -0.29, "PBEsol": -0.17}, "binding against two clusters, of 3 and 3 atoms": {"r²SCAN+rVV10": -0.08, "RPBE": -0.05, "PBEsol": 0.13}}, "agreement_on_the_sign": {"heaped less flat, for the whole cluster (positive if flat is lower)": "all 3 methods agree", "binding per atom, against lone adatoms": "all 3 methods agree"}, "structures_in_r²SCAN+rVV10": {"surface_cell_ang": [[11.02, 0.0], [0.0, 11.02]], "flat": {"shape": "planar", "raised_atoms": 0, "distances_between_neighbours_ang": [2.9, 2.91, 2.92, 3.36, 3.39, 3.54], "each_atom's_nearest_in_the_slab_ang": ["C 2.15", "C 2.17", "C 2.16", "C 2.15", "C 2.16", "C 2.14"], "heights_over_the_clean_slab's_highest_atom_but_H_ang": [2.13, 2.17, 2.15, 2.16, 2.14, 2.1], "largest_move_of_a_slab_atom_but_H_ang": 0.08, "bader_charge_e": 0.94, "atoms'_Hirshfeld_moments_muB": [0.0, 0.0, 0.0, 0.0, 0.0, 0.0], "moment_of_the_cell_muB": 0.0, "work_function_eV": 3.92, "binding_within_the_cluster_lifted_off_and_frozen_eV": 7.85, "binding_of_that_frozen_cluster_to_the_slab_eV": 11.52, "distance_to_its_periodic_image_ang": 5.9, "atoms_from_its_middle_ang": ["Sb -2.33 -1.68 -0.01", "Sb -0.68 1.25 0.03", "Sb 2.21 -0.79 0.01", "Sb 3.75 1.68 0.02", "Sb 0.99 3.64 0.00", "Sb -3.93 -4.09 -0.04"], "nearest_slab_atoms_ang": ["C -3.96 -4.11 -2.19", "C -2.26 -1.56 -2.16", "C 3.68 1.84 -2.13", "C 1.14 3.54 -2.15", "C 1.98 -0.73 -2.14", "C -0.57 0.99 -2.12", "Ti -1.05 3.16 -2.25", "Ti 4.16 -0.33 -2.25", "Ti 0.70 5.67 -2.26", "Ti -4.41 -1.97 -2.24", "Ti -1.80 -3.72 -2.23", "Ti 2.43 -2.87 -2.26", "Ti 1.56 1.41 -2.17", "Ti -3.53 -6.24 -2.26", "Ti -2.73 0.59 -2.23", "Ti -6.10 -4.53 -2.26", "Ti 5.82 2.27 -2.26", "Ti -0.13 -1.19 -2.23", "Ti 3.29 4.00 -2.26"]}, "heaped": {"shape": "three-dimensional", "raised_atoms": 1, "distances_between_neighbours_ang": [2.83, 2.84, 2.84, 2.97, 3.5], "each_atom's_nearest_in_the_slab_ang": ["C 2.22", "C 2.14", "C 2.16", "Ti 3.45", "C 2.23", "C 2.19"], "heights_over_the_clean_slab's_highest_atom_but_H_ang": [2.14, 2.09, 2.16, 3.41, 2.15, 2.14], "largest_move_of_a_slab_atom_but_H_ang": 0.11, "bader_charge_e": 0.57, "atoms'_Hirshfeld_moments_muB": [0.0, 0.0, 0.0, 0.0, 0.0, 0.0], "moment_of_the_cell_muB": 0.0, "work_function_eV": 4.25, "binding_within_the_cluster_lifted_off_and_frozen_eV": 7.64, "binding_of_that_frozen_cluster_to_the_slab_eV": 10.68, "distance_to_its_periodic_image_ang": 5.7, "atoms_from_its_middle_ang": ["Sb 1.07 1.57 -0.21", "Sb 3.71 -3.90 -0.26", "Sb 1.29 -2.18 -0.19", "Sb -1.47 1.59 1.06", "Sb -1.97 -0.91 -0.20", "Sb -2.64 3.82 -0.21"], "nearest_slab_atoms_ang": ["C 3.76 -3.97 -2.40", "C 1.20 -2.27 -2.34", "C -2.18 3.65 -2.35", "C 0.37 1.94 -2.28", "C -1.35 -0.60 -2.32", "Ti -3.54 -1.01 -2.47", "Ti 2.54 2.42 -2.47", "Ti 0.82 -0.17 -2.46", "Ti -4.35 3.22 -2.44", "Ti -2.62 5.81 -2.47", "Ti 3.37 -1.81 -2.45", "Ti 1.61 -4.44 -2.43", "Ti -0.94 -2.75 -2.45", "Ti 5.89 -3.55 -2.46", "C 2.94 0.28 -2.38", "Ti 4.18 -6.11 -2.46", "Ti -1.82 1.51 -2.37", "C -3.05 -3.15 -2.37", "C -4.73 5.36 -2.37"]}}, "lone_adatom": {"binding_against_the_free_atom_eV": {"r²SCAN+rVV10": 2.71, "RPBE": 2.02, "PBEsol": 3.04}, "in_r²SCAN+rVV10": {"each_atom's_nearest_in_the_slab_ang": ["C 2.34, C 2.34, Ti 2.66, Ti 2.66"], "heights_over_the_clean_slab's_highest_atom_but_H_ang": [1.95], "largest_move_of_a_slab_atom_but_H_ang": 0.16, "bader_charge_e": 0.28, "atoms'_Hirshfeld_moments_muB": [0.0], "moment_of_the_cell_muB": 0.0, "work_function_eV": 4.36}}, "free_atom's_unpaired_electrons": {"r²SCAN+rVV10": 3.0, "RPBE": 3.0, "PBEsol": 3.0}, "clean_slab_in_r²SCAN+rVV10": {"work_function_eV": 4.5}, "other_runs": "Those of the lone adatom, the clean slab and the other references are in this pair's record of two atoms, and each smaller cluster's in its own.", "notes_on_the_results": {"doubts": ["With 6 Sb a learned potential gave a lower structure that came too near its periodic image, such as an endless chain, so a larger cell may hold a lower and longer shape."]}, "run_times": ["relaxations with a learned potential, and not DFT, 5 runs (110 atoms): 1 to 26 s each on one shared H100.", "search for a cluster's structures on the learned potential PET-MAD-S v1.6.0 (110 atoms): 432 s on 8 vCPUs (Intel Xeon).", "search for a cluster's structures on the learned potential PET-OMat-S v1.0.0 (110 atoms): 487 s on 8 vCPUs (AMD EPYC).", "r²SCAN+rVV10 points of a first look at a cluster, in the DFT code, 9 runs (110 atoms): 10 to 19 s each on one H100.", "r²SCAN+rVV10 points of a first look at a cluster (first steps chosen on PET-MAD-S v1.6.0, corrected to them), in the DFT code, 7 runs (110 atoms): 18 to 27 s each on one H100.", "r²SCAN+rVV10 points of a first look at a cluster (first steps chosen on PET-OMat-S v1.0.0, corrected to them), in the DFT code, 7 runs (110 atoms): 16 to 20 s each on one H100.", "r²SCAN+rVV10 points that relax a cluster, with the search for lower states, in the DFT code, 3 runs (110 atoms): 32 to 33 s each on one H100.", "r²SCAN+rVV10 points that relax a cluster, with the search for lower states (first steps chosen on PET-MAD-S v1.6.0, corrected to them), in the DFT code (110 atoms): 52 s on one H100.", "RPBE points that relax a cluster, with the search for lower states (first steps chosen on PET-MAD-S v1.6.0, corrected to them), in the DFT code (110 atoms): 33 s on one H100.", "PBEsol points that relax a cluster, with the search for lower states (first steps chosen on PET-MAD-S v1.6.0, corrected to them), in the DFT code (110 atoms): 35 s on one H100.", "r²SCAN+rVV10 single points of a cluster lifted off its slab, with the search for lower states, in the DFT code, 2 runs (6 atoms): 12 to 14 s each on one H100.", "RPBE points that relax a cluster, with the search for lower states, in the DFT code (110 atoms): 27 s on one H100.", "PBEsol points that relax a cluster, with the search for lower states, in the DFT code (110 atoms): 23 s on one H100."]}